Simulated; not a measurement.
{"formula": "SnGe2O4", "space_group": "P4_2/mbc", "property": "dielectric response", "method": {"name": "r²SCAN perturbation theory, at 0 K", "program": "dft", "known_error": "In our tests against measurements, in r²SCAN, electronic permittivities of main-group and closed-shell compounds were typically 4% too high (65 crystals), and static ones under 20 were 4% off (85, mostly measured at room temperature)."}, "notes": ["The indices and the reflectance, at normal incidence, hold well below the gap and above the vibrations, and the polarisability is by Clausius and Mossotti's relation. A single permittivity is a mean over directions, and the single index and the reflectance follow from the mean electronic permittivity. The principal indices are listed lowest first, and the birefringence is their spread.", "Tensors have x along a and y in the plane of a and b, and a Born tensor is that of the atom at its site's listed position, with a row for each direction of the field. An element's sites are numbered in the structure's order.", "The listed frequencies are harmonic, at Γ and transverse, with each degenerate set given once. Stability away from Γ wasn't calculated.", "The values leave out spin–orbit coupling.", "The remaining notes are on the crystal's structure and ground state.", "The gap in r²SCAN is typically 20 to 30% too narrow, by our tests."], "values": {"static_permittivity": 12.9, "electronic_permittivity": 4.54, "ionic_permittivity": 8.38, "refractive_index": 2.13, "principal_refractive_indices": [2.108, 2.108, 2.176], "birefringence": 0.068, "reflectance_below_the_gap": 0.13, "electronic_polarisability_Å3_per_formula_unit": 13.6, "static_permittivity_tensor": [[12.0, 0, 0], [0, 12.0, 0], [0, 0, 14.7]], "electronic_permittivity_tensor": [[4.44, 0, 0], [0, 4.44, 0], [0, 0, 4.73]], "born_charges_e": [{"site": "Sn", "mean": 4.1, "tensor": [[3.98, -0.22, 0], [-0.22, 3.98, 0], [0, 0, 4.35]]}, {"site": "Ge", "mean": 2.64, "tensor": [[2.73, -0.59, 0], [-0.63, 2.36, 0], [0, 0, 2.83]]}, {"site": "O1", "mean": -2.35, "tensor": [[-1.98, -0.29, 0.75], [-0.29, -1.98, -0.75], [1.05, -1.05, -3.07]]}, {"site": "O2", "mean": -2.35, "tensor": [[-3.46, -0.32, 0], [-0.76, -1.65, 0], [0, 0, -1.94]]}], "infrared_active_frequencies_cm-1": [103, 120, 122, 166, 189, 212, 246, 291, 340, 348, 351, 436, 482, 493, 539, 581], "permittivity_that_each_adds": [0.87, 0.33, 0.16, 0.03, 0.0, 0.52, 1.11, 0.19, 1.2, 2.24, 0.03, 0.08, 1.35, 0.24, 0.01, 0.02], "other_optical_frequencies_cm-1": [75, 76, 89, 100, 101, 122, 140, 145, 157, 160, 161, 198, 201, 204, 205, 206, 223, 226, 238, 246, 299, 303, 337, 338, 339, 344, 351, 364, 410, 443, 451, 467, 491, 498, 498, 523, 552, 559, 587, 592, 609, 632, 645, 657], "highest_polar_longitudinal_frequency_cm-1": 628}, "structure": {"cell": {"a": 8.339, "c": 6.073}, "sites": [["Sn", "4d", 0, 0.5, 0.25], ["Ge", "8h", 0.1585, 0.1711, 0], ["O", "8g", 0.3236, 0.8236, 0.25], ["O", "8h", 0.1082, 0.6269, 0]], "relaxed_in": "r²SCAN", "starting_structure": "a guess, made by putting other elements into another crystal's structure, and relaxing or resizing it with learned potentials"}, "ground_state": {"method": "r²SCAN", "program": "dft", "energy_above_hull_meV_per_atom": 142, "magnetic_order": "none"}, "notes_on_the_results": {"notes": ["Of the 8.38 that the ions add to the mean permittivity, 2.24 comes from the vibration at 348 cm⁻¹ (kinetic energy 92% O), 1.35 from that at 482 cm⁻¹ (89% O) and 1.20 from that at 340 cm⁻¹ (76% O and 15% Ge). The lowest vibration that adds 0.1 or more is at 103 cm⁻¹ (60% Ge, 24% Sn and 17% O), and adds 0.87. The polar vibrations' mean frequency, weighted by what each adds and taken over inverse squares, is 212 cm⁻¹.", "The lowest optical vibration's kinetic energy is 72% Ge, 17% Sn and 12% O, and the highest one's 96% O.", "The structure's symmetry forbids piezoelectricity."]}, "run_times": {"this_property": ["r²SCAN DFPT Γ-point phonons, permittivity and Born charges with their ground state (28 atoms, 54 k-points, further k-points of its own for the field's response): 3.9 min on 16 vCPUs (Intel Xeon)."]}}